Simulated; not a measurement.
{"material": "amorphous Si₉₃Sr₇ oxide", "family": "silicate, aluminate and oxynitride glasses", "design": {"Al": 0, "Mg": 0, "Sr": 7, "La": 0, "Y": 0, "Sc": 0, "Ta": 0, "Ti": 0, "nitrogen": 0}, "nominal_atomic_percent": {"Si": 31.74, "Sr": 2.39, "O": 65.87}, "method": "One small cell of this glass, which a learned potential quenched from the melt. r²SCAN in the DFT code relaxed the atoms without spin, in a cell whose volume the potential had set, and HSE06 was run on the result. A gap lies between a cell's highest filled and lowest empty levels at Γ, so tail and defect states count. The formation energy is from the elements' crystals and O₂ and N₂ molecules, with no correction. The quench is many orders of magnitude faster than any real melt's, and the glass has no hydrogen or pores, so a deposited film may be denser or lighter. This composition may crystallise or unmix when it is really melted.", "check_against_measurements": "None of these values has been checked against measurements.", "atoms_in_the_cell": {"O": 52, "Si": 25, "Sr": 2}, "shows_crystalline_order": false, "formation_energy_ev_per_atom": -2.948, "r2scan_gap_ev": 4.837, "hse06_gap_ev": 5.909, "relaxation": {"converged": true, "steps": 8, "energy_change_ev": -0.07, "largest_force_left_ev_per_angstrom": 0.036}, "structure_from_the_learned_potential": {"cubic_cell_side_angstrom": 10.635, "positions_angstrom": {"O": [[5.537, 10.017, 7.222], [3.004, 9.379, 7.008], [7.206, 4.889, 1.697], [3.922, 1.376, 6.77], [0.888, 1.903, 2.262], [1.195, 9.386, 8.88], [5.364, 6.232, 6.47], [6.082, 7.814, 4.601], [9.822, 8.224, 4.485], [0.044, 2.272, 7.573], [4.241, 6.006, 4.112], [6.656, 8.89, 9.262], [0.056, 6.608, 6.225], [7.602, 7.114, 0.244], [4.387, 10.247, 4.871], [9.896, 9.02, 6.979], [2.11, 4.871, 1.749], [7.908, 9.821, 0.676], [1.057, 1.72, 5.024], [8.326, 7.123, 2.708], [2.591, 7.255, 8.912], [2.156, 10.541, 3.478], [7.225, 5.313, 4.798], [10.566, 2.298, 10.236], [6.188, 1.925, 5.474], [8.231, 2.332, 8.817], [6.432, 3.194, 10.433], [5.774, 2.92, 7.901], [2.601, 5.756, 6.103], [9.149, 2.12, 5.439], [10.257, 4.067, 1.516], [1.017, 5.241, 8.113], [8.01, 7.376, 6.303], [4.698, 4.872, 0.957], [3.423, 2.646, 0.914], [0.17, 6.649, 2.424], [9.666, 0.235, 8.802], [4.344, 3.858, 5.875], [4.408, 0.408, 2.283], [2.819, 4.723, 9.852], [9.327, 8.437, 9.481], [9.148, 1.391, 1.552], [4.012, 9.507, 9.327], [6.005, 0.798, 9.406], [3.157, 2.326, 3.486], [3.889, 8.488, 3.101], [5.612, 2.822, 2.289], [5.762, 7.043, 2.122], [9.894, 9.28, 2.142], [0.465, 4.094, 5.774], [0.708, 6.075, 10.569], [7.862, 0.007, 3.298]], "Si": [[3.214, 4.27, 0.71], [4.972, 7.336, 3.495], [7.899, 8.588, 10.261], [1.734, 1.488, 3.588], [1.067, 5.389, 6.511], [10.38, 2.423, 1.226], [9.793, 1.838, 8.86], [10.597, 2.538, 5.947], [0.597, 5.418, 1.432], [8.695, 10.454, 1.973], [1.791, 5.886, 9.354], [2.704, 8.852, 8.546], [7.227, 6.547, 1.704], [6.626, 2.286, 9.114], [5.532, 9.965, 8.878], [10.24, 9.4, 8.543], [9.588, 7.732, 6.005], [5.09, 2.531, 6.453], [5.998, 3.951, 1.13], [6.731, 6.602, 5.56], [4.165, 2.018, 2.242], [3.708, 10.057, 3.407], [9.765, 7.834, 2.907], [4.135, 10.429, 6.442], [4.146, 5.448, 5.664]], "Sr": [[7.668, 10.632, 5.571], [7.599, 3.181, 3.954]]}}, "structure_relaxed_by_dft": {"cubic_cell_side_angstrom": 10.635, "positions_angstrom": {"O": [[5.501, 10.043, 7.225], [2.968, 9.414, 7.028], [7.202, 4.896, 1.673], [3.888, 1.41, 6.766], [0.92, 1.932, 2.252], [1.199, 9.358, 8.932], [5.341, 6.302, 6.494], [6.08, 7.862, 4.61], [9.822, 8.201, 4.481], [0.045, 2.257, 7.567], [4.235, 6.05, 4.144], [6.676, 8.89, 9.211], [0.001, 6.542, 6.222], [7.577, 7.134, 0.245], [4.354, 10.267, 4.888], [9.973, 8.979, 6.984], [2.113, 4.843, 1.734], [7.907, 9.824, 0.651], [1.066, 1.694, 5.017], [8.325, 7.096, 2.712], [2.584, 7.237, 8.875], [2.16, 10.549, 3.441], [7.199, 5.369, 4.843], [10.565, 2.295, 10.224], [6.146, 1.951, 5.455], [8.231, 2.274, 8.795], [6.453, 3.167, 10.437], [5.784, 2.905, 7.9], [2.589, 5.783, 6.126], [9.164, 2.13, 5.414], [10.258, 4.051, 1.5], [1.008, 5.207, 8.119], [7.999, 7.441, 6.308], [4.707, 4.874, 0.937], [3.46, 2.645, 0.917], [0.171, 6.622, 2.423], [9.684, 0.209, 8.797], [4.363, 3.904, 5.89], [4.452, 0.421, 2.306], [2.829, 4.718, 9.846], [9.325, 8.416, 9.475], [9.188, 1.353, 1.556], [4.019, 9.476, 9.339], [6.004, 0.78, 9.419], [3.179, 2.321, 3.495], [3.9, 8.513, 3.09], [5.636, 2.837, 2.298], [5.754, 7.039, 2.145], [9.874, 9.246, 2.136], [0.498, 4.063, 5.764], [0.722, 6.071, 10.565], [7.82, 10.61, 3.264]], "Si": [[3.229, 4.26, 0.701], [4.973, 7.364, 3.515], [7.895, 8.591, 10.24], [1.752, 1.497, 3.582], [1.065, 5.368, 6.515], [10.392, 2.403, 1.216], [9.8, 1.817, 8.851], [10.606, 2.518, 5.94], [0.603, 5.403, 1.421], [8.685, 10.432, 1.968], [1.793, 5.869, 9.346], [2.702, 8.843, 8.555], [7.214, 6.551, 1.704], [6.628, 2.263, 9.108], [5.529, 9.961, 8.872], [10.254, 9.37, 8.55], [9.586, 7.717, 6.007], [5.07, 2.552, 6.458], [6.007, 3.945, 1.117], [6.712, 6.661, 5.587], [4.195, 2.026, 2.256], [3.713, 10.076, 3.41], [9.761, 7.811, 2.904], [4.096, 10.463, 6.458], [4.142, 5.494, 5.697]], "Sr": [[7.61, 0.016, 5.53], [7.597, 3.258, 4.026]]}}, "run_times": ["a learned potential's quench at 7 K/ps in LAMMPS, 4 melts to a run, 4 runs (399 to 401 atoms): 3,899 to 3,991 s each on 4 vCPUs (AMD EPYC).", "a learned potential's quench of 6 small cells in LAMMPS (79 atoms): 192 s on 4 vCPUs (AMD EPYC).", "r²SCAN relaxation, 6 runs (79 atoms): 38 to 92 s each on 16 vCPUs (AMD EPYC, Intel Xeon).", "r²SCAN single point, 6 runs (79 atoms): 9 to 15 s each on 16 vCPUs (Intel Xeon).", "HSE06 single point, 6 runs (79 atoms): 19 to 37 s each on 16 vCPUs (Intel Xeon)."]}